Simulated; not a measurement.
{"title": "Diffusion of Cl through C49 TiSi₂, as an interstitial", "series": ["Cl in silicides, between the sites", "Light impurities in C49 TiSi₂, between the sites"], "method": "Plane-wave PAW DFT in VASP 6.6.1, in a neutral periodic cell of the ideal crystal, of fixed size, with no spin–orbit coupling. The supercells have no spin, though PBEsol tested the guest's main structures for a moment. The learned potentials PET-OMat-S 1.0 and PET-MAD-S 1.6 proposed structures and shaped the optimiser's steps, and give none of the values. r²SCAN relaxed them with quicker settings: a coarse 2×2×2 k-mesh, a smearing of 0.2 eV, a cutoff of 400 eV, and softer PAW datasets, some with fewer semicore shells. Those also gave the guest's force constants, by central differences with the host held still. Its final energies are single points at 500 eV, with the recommended or harder datasets, on a 5×5×5 mesh in the coarse mesh's density (Harris's energy), extrapolated from a smearing of 0.1 eV to none. For those each structure was given any symmetry that it had within 0.1 Å, and stretched to those datasets' lattice, which was relaxed at 800 eV. r²SCAN+rVV10, PBEsol and RPBE gave single points at those structures on the coarse mesh, stretched to each one's own lattice (for r²SCAN+rVV10 only to first order, by the pressure), and take r²SCAN's correction for the mesh and its force constants. Each relaxed its own gases and elements.", "search": "Between them the potentials found 33 forms and tried 200 paths. r²SCAN's runs on those that could matter numbered 90 for single points, 6 for relaxations and 13 for searches for saddles. Each new saddle that converged was followed down to its ends. Twenty random cases were searched again, harder and from another seed but with the same potentials. They gave no path that was over 0.02 eV (1%) lower. The guest may push out a host atom that stays near, but the crystal has no other defect. In a real film, grain boundaries are often much faster than the lattice.", "definitions": "A migration barrier is the highest saddle of the lowest path found on which the guest can travel without end in those directions, over its lowest form. Directions are on the conventional cell's three axes. The diffusivity is a lone interstitial's, from harmonic transition-state theory for each hop found, summed over the crystal's network of them. It counts only the guest's own vibrations, and leaves out the host's, tunnelling, recrossing, expansion, melting and changes of phase. The theory fails where a barrier is under a few kT, and an error of 0.1 eV is 0.75 decades at 400 °C. The activation energy and D₀ are those of the tangent to ln D against 1/kT. The permeability is the interstitials' steady flux times a film's thickness, with 1 bar of each named gas on one side and no guest on the other. It assumes a dilute solution, surfaces in equilibrium with the gases, and that no compound of the guest forms, so under a reactive gas it's only a coefficient, to be scaled down to the guest's real activity. A relaxation volume is the defect's swelling of the crystal at a fixed shape: the rise in the cell's pressure times its volume, over the bulk modulus for an even scaling of the perfect crystal. A free crystal's can differ much where the crystal is anisotropic or its atoms shift under pressure, and a small one even in sign. The strain energy is roughly what the even swelling would release, and hasn't been taken off.", "known_errors": "We found no sound measurement for this sort of guest and host, so these values are unchecked. In tests, a still finer mesh moved barriers by up to 0.04 eV (3%) in eight cases, harder datasets at 600 eV by up to 0.01 eV (1%) in six, and a self-consistent density by as much in five. The fine mesh's own correction can be 0.2 eV (about 10%), so the path that the coarse one chose may not be quite the lowest. The cell's size wasn't tested. Relaxation volumes come from the coarse mesh, and were up to 12% off for five interstitials, and probably about 20% for copper's vacancy, though one doubtful test gave 50%. A hop that seemed to lie well under the highest had only one single point, which can miss its top.", "doubts": ["Some of these results are doubtful; see the notes after them."], "host": {"name": "C49 TiSi₂", "structure": "ZrSi₂ type (C49)", "space_group": "Cmcm (63)", "r²SCAN lattice constants, Å": [3.53, 13.537, 3.567], "r²SCAN bulk modulus, under a uniform stretch with no relaxation, GPa": 145, "supercell": "120 sites, about 13 Å or more from their images", "formation energy, eV per atom": {"r²SCAN": -0.54, "r²SCAN+rVV10": -0.57, "PBEsol": -0.67, "RPBE": -0.52}, "r²SCAN mean Bader charges, e": {"Ti": 1.23, "Si": -0.61}}, "traps": "In r²SCAN, the Si vacancy binds this guest by 4.42 eV. In r²SCAN, the Ti vacancy binds this guest by 2.92 eV. With vacancies in equilibrium, r²SCAN has at most about 10^-29 of the guests as interstitials at 400 °C. So a measured diffusivity would be that much lower, unless the guest moves faster with vacancies, which wasn't calculated. Such traps lower the effective diffusivity, but not the steady permeation by interstitials.", "values": {"migration barrier within the (0 1 0) plane, eV": {"static": {"r²SCAN": 0.92, "r²SCAN+rVV10": 0.94, "PBEsol": 1.03, "RPBE": 0.83}, "with zero-point energies": {"r²SCAN": 0.88, "r²SCAN+rVV10": 0.9, "PBEsol": 0.99, "RPBE": 0.79}}, "migration barrier in all three dimensions, eV": {"static": {"r²SCAN": 1.45, "r²SCAN+rVV10": 1.48, "PBEsol": 1.62, "RPBE": 1.32}, "with zero-point energies": {"r²SCAN": 1.42, "r²SCAN+rVV10": 1.45, "PBEsol": 1.59, "RPBE": 1.29}}, "agreement": "r²SCAN, r²SCAN+rVV10, PBEsol and RPBE put the lowest static barrier from 0.83 to 1.03 eV, a spread of 22% of r²SCAN's value.", "diffusivity in the fastest direction": {"direction, in r²SCAN at 400 °C": "along [0 0 1]", "log₁₀ D, with D in m²/s": {"100 °C": {"r²SCAN": -18.1, "r²SCAN+rVV10": -18.4, "PBEsol": -19.6, "RPBE": -16.8}, "400 °C": {"r²SCAN": -12.6, "r²SCAN+rVV10": -12.8, "PBEsol": -13.4, "RPBE": -11.9}, "800 °C": {"r²SCAN": -10.1, "r²SCAN+rVV10": -10.2, "PBEsol": -10.6, "RPBE": -9.6}}, "activation energy at 400 °C, eV": {"r²SCAN": 0.91, "r²SCAN+rVV10": 0.94, "PBEsol": 1.02, "RPBE": 0.82}, "log₁₀ D₀ at 400 °C, with D₀ in m²/s": {"r²SCAN": -5.8, "r²SCAN+rVV10": -5.8, "PBEsol": -5.8, "RPBE": -5.8}}, "diffusivity in the slowest direction": {"direction, in r²SCAN at 400 °C": "along [0 1 0]", "log₁₀ D, with D in m²/s": {"100 °C": {"r²SCAN": -25.0, "r²SCAN+rVV10": -25.4, "PBEsol": -27.2, "RPBE": -23.2}, "400 °C": {"r²SCAN": -16.3, "r²SCAN+rVV10": -16.5, "PBEsol": -17.5, "RPBE": -15.4}, "800 °C": {"r²SCAN": -12.3, "r²SCAN+rVV10": -12.5, "PBEsol": -13.1, "RPBE": -11.8}}, "activation energy at 400 °C, eV": {"r²SCAN": 1.44, "r²SCAN+rVV10": 1.46, "PBEsol": 1.6, "RPBE": 1.29}, "log₁₀ D₀ at 400 °C, with D₀ in m²/s": {"r²SCAN": -5.6, "r²SCAN+rVV10": -5.6, "PBEsol": -5.6, "RPBE": -5.7}}, "log₁₀ of the permeability in the fastest direction, in atoms m⁻¹ s⁻¹": {"under Cl₂": {"100 °C": {"r²SCAN": -75.9, "r²SCAN+rVV10": -74.6, "PBEsol": -72.2, "RPBE": -73.8}, "400 °C": {"r²SCAN": -34.1, "r²SCAN+rVV10": -33.4, "PBEsol": -32.0, "RPBE": -33.0}, "800 °C": {"r²SCAN": -14.7, "r²SCAN+rVV10": -14.2, "PBEsol": -13.4, "RPBE": -14.0}}, "under HCl and H₂": {"100 °C": {"r²SCAN": -89.2, "r²SCAN+rVV10": -87.8, "PBEsol": -84.9, "RPBE": -86.3}, "400 °C": {"r²SCAN": -41.7, "r²SCAN+rVV10": -40.9, "PBEsol": -39.3, "RPBE": -40.1}, "800 °C": {"r²SCAN": -19.6, "r²SCAN+rVV10": -19.1, "PBEsol": -18.1, "RPBE": -18.5}}}}, "the lowest form, in r²SCAN": {"form": "The guest lies 1.09 Å from the nearest site, which is one of Si. Site with no atom of its own within 0.7 Å: Si (1.1 Å from the guest). An atom of Si (2.1 Å from the guest) lies off the sites, or shares one.", "guest's nearest atoms' distances, Å": {"Si": [2.12, 2.58, 2.76, 2.76], "Ti": [2.28, 2.28, 2.32]}, "guest's Bader charge, e": -1.09, "guest's Bader volume, Å³": 15.1, "quanta of the guest's vibrations, meV": [42, 50, 51], "relaxation volume, Å³": 29.2, "strain energy of the fixed cell, eV": 0.23, "atoms around the guest (x y z from it, Å)": "Si 2.11 0.20 0.00; Ti -0.81 0.79 -1.98; Ti -0.81 0.79 1.98; Ti -0.58 -2.25 0.00; Si -2.58 0.16 0.00; Si 1.22 -1.64 -1.85; Si 1.22 -1.64 1.85; Si -0.71 2.75 0.00; Si -2.43 -1.48 -1.76; Si -2.43 -1.48 1.76; Si 1.08 2.64 -1.82; Si 1.08 2.64 1.82"}, "the highest saddle for travel within the (0 1 0) plane, in r²SCAN": {"on a hop in which": "the guest moves 2.23 Å, an atom of Si moves 1.8 Å and an atom of Si moves 1.71 Å", "form": "The guest lies 1.07 Å from the nearest site, which is one of Si. Site with no atom of its own within 0.7 Å: Si (1.1 Å from the guest). An atom of Si (2.1 Å from the guest) lies off the sites, or shares one.", "guest's nearest atoms' distances, Å": {"Si": [2.11, 2.12, 2.65, 2.73], "Ti": [2.24]}, "guest's Bader charge, e": -1.15, "guest's Bader volume, Å³": 16.0, "quanta of the guest's vibrations across the path, meV": [19, 49], "relaxation volume, Å³": 29.3, "strain energy of the fixed cell, eV": 0.23, "atoms around the guest (x y z from it, Å)": "Si -1.60 -0.75 1.16; Si 0.60 -1.11 -1.71; Ti 0.72 1.72 1.24; Si -1.22 2.23 -0.74; Si 2.44 -0.52 1.11; Si 0.57 -0.48 2.85; Si -1.37 -0.52 -2.65; Ti -1.26 -2.66 -0.84; Ti 0.58 1.47 -2.62; Si -3.00 -0.53 -0.77; Si 2.33 2.08 -0.74; Si 0.56 -3.13 1.00"}, "the highest saddle for travel in all three dimensions, in r²SCAN": {"on a hop in which": "the guest moves 1.55 Å, an atom of Si moves 1.54 Å and an atom of Si moves 1.04 Å", "form": "The guest lies 0.87 Å from the nearest site, which is one of Si. Sites with no atom of their own within 0.7 Å: Si (0.9 Å from the guest), Si (1.9 Å from the guest). An atom of Si (2.3 Å from the guest) lies off the sites, or shares one. An atom of Si (2.4 Å from the guest) lies off the sites, or shares one.", "guest's nearest atoms' distances, Å": {"Si": [2.27, 2.44, 2.73], "Ti": [2.3, 2.34, 2.74, 2.91]}, "guest's Bader charge, e": -0.98, "guest's Bader volume, Å³": 16.1, "quanta of the guest's vibrations across the path, meV": [35, 43], "relaxation volume, Å³": 29.1, "strain energy of the fixed cell, eV": 0.23, "atoms around the guest (x y z from it, Å)": "Si -0.69 -2.09 0.58; Ti 1.31 -1.17 -1.48; Ti 1.13 1.99 0.50; Si -0.64 1.89 -1.41; Si -0.69 1.27 2.32; Ti 1.13 -1.09 2.25; Ti -2.36 -1.11 -1.30; Si 2.95 -0.41 0.47; Si -0.58 -0.23 -3.01; Ti -2.38 1.91 0.48; Si 2.90 1.16 -1.31; Si 1.37 -3.09 0.43; Si -0.57 -3.09 -1.51; Ti -2.37 -1.09 2.30"}, "path": {"about": "These hops can be repeated without end, with any steps between forms that differ by under 0.35 Å, which are taken to have no barrier and aren't listed. Energies here are r²SCAN's with the quicker settings, which can be 0.1 eV or more off, over form A, which is the lowest. A form with no energy wasn't fully relaxed in DFT, and its shape may be a learned potential's. A is in none of these hops, so the barrier includes their forms' height over it, and reaching them from A may cost more.", "forms": {"A": {"energy, eV": 0.0, "form": "The guest lies 1.09 Å from the nearest site, which is one of Si. Site with no atom of its own within 0.7 Å: Si (1.1 Å from the guest). An atom of Si (2.1 Å from the guest) lies off the sites, or shares one.", "guest's nearest atoms' distances, Å": {"Si": [2.12, 2.58, 2.76, 2.76], "Ti": [2.28, 2.28, 2.32]}}, "B": {"energy, eV": 0.17, "form": "The guest lies 0.83 Å from the nearest site, which is one of Si. Site with no atom of its own within 0.7 Å: Si (0.8 Å from the guest). An atom of Si (2.4 Å from the guest) lies off the sites, or shares one.", "guest's nearest atoms' distances, Å": {"Ti": [2.28, 2.37], "Si": [2.41, 2.63, 2.63, 2.67, 2.67]}}, "C": {"energy, eV": null, "form": "The guest lies 1.2 Å from the nearest site, which is one of Si. Site with no atom of its own within 0.7 Å: Si (1.2 Å from the guest). An atom of Si (2.0 Å from the guest) lies off the sites, or shares one.", "guest's nearest atoms' distances, Å": {"Si": [2.04, 2.45, 2.46], "Ti": [2.22, 2.23]}}, "D": {"energy, eV": 0.23, "form": "The guest is on a site of Si, 0.66 Å from its centre. An atom of Si (2.4 Å from the guest) lies off the sites, or shares one.", "guest's nearest atoms' distances, Å": {"Ti": [2.28, 2.45], "Si": [2.42, 2.58, 2.58, 2.78, 2.78]}}}, "hops": [{"from": "B", "to": "C", "top, eV": null, "note": "No saddle was shown to join these forms. The path is a learned potential's or a straight one, which DFT checked only by single points."}, {"from": "C", "to": "B", "top, eV": null, "note": "No saddle was shown to join these forms. The path is a learned potential's or a straight one, which DFT checked only by single points."}, {"from": "B", "to": "D", "in which": "the guest moves 2.23 Å, an atom of Si moves 1.8 Å and an atom of Si moves 1.71 Å", "top, eV": 0.9}, {"from": "D", "to": "B", "in which": "the guest moves 2.23 Å, an atom of Si moves 1.8 Å and an atom of Si moves 1.71 Å", "top, eV": 0.9}]}, "notes_on_the_results": {"doubts": ["The barrier of a further direction rests on a hop that DFT checked only by single points, as no descent from a saddle confirmed it. Without that hop the quicker settings give 1.56 eV, in place of 1.44."]}, "run_times": ["a perfect crystal, relaxed in r²SCAN in VASP, 4 runs (2 to 6 atoms): 74 to 1,802 s each on 32 vCPUs (AMD EPYC, Intel Xeon).", "a perfect crystal, relaxed in PBEsol in VASP, 3 runs (2 to 6 atoms): 35 to 1,110 s each on 32 vCPUs (AMD EPYC).", "a perfect crystal, relaxed in RPBE in VASP, 3 runs (2 to 6 atoms): 33 to 1,062 s each on 32 vCPUs (AMD EPYC, Intel Xeon).", "a perfect crystal, relaxed in r²SCAN+rVV10 in VASP, 3 runs (2 to 6 atoms): 77 to 1,292 s each on 32 vCPUs (AMD EPYC, Intel Xeon).", "a reference gas, relaxed in r²SCAN in VASP, with its vibrations, 3 runs (2 atoms): 197 to 272 s each on 16 vCPUs (AMD EPYC).", "a reference gas, relaxed in PBEsol in VASP, with its vibrations, 3 runs (2 atoms): 118 to 195 s each on 16 vCPUs (AMD EPYC).", "a reference gas, relaxed in RPBE in VASP, with its vibrations, 3 runs (2 atoms): 90 to 118 s each on 16 vCPUs (AMD EPYC).", "a reference gas, relaxed in r²SCAN+rVV10 in VASP, with its vibrations, 3 runs (2 atoms): 550 to 918 s each on 16 vCPUs (AMD EPYC).", "single points in r²SCAN and r²SCAN+rVV10 in VASP, with Bader charges by critic2, and r²SCAN's levels on the fine mesh, 7 runs (120 to 121 atoms): 3,893 to 9,724 s each on 32 vCPUs (AMD EPYC, Intel Xeon).", "a PBEsol single point in VASP, on the coarse mesh, 7 runs (120 to 121 atoms): 572 to 781 s each on 16 vCPUs (AMD EPYC).", "a RPBE single point in VASP, on the coarse mesh, 7 runs (120 to 121 atoms): 567 to 1,268 s each on 16 vCPUs (AMD EPYC, Intel Xeon).", "a search for forms and paths with the learned potential PET-OMat-S 1.0, which only proposes structures (121 atoms): 764 s on 8 vCPUs (Intel Xeon).", "a search for forms and paths with the learned potential PET-MAD-S 1.6, which only proposes structures (121 atoms): 2,647 s on 8 vCPUs (Intel Xeon).", "the choice of the next runs, with any further paths from the learned potential PET-OMat-S 1.0, 12 runs: 2 to 442 s each on 4 vCPUs (AMD EPYC, Intel Xeon).", "a r²SCAN single point in VASP, to screen a proposed structure, 90 runs (121 atoms): 468 to 1,726 s each on 16 vCPUs (AMD EPYC, Intel Xeon).", "a r²SCAN relaxation in VASP, with the guest's force constants, 6 runs (121 atoms): 1,739 to 15,365 s each on 32 vCPUs (AMD EPYC, Intel Xeon).", "a r²SCAN search for a saddle in VASP, with the guest's force constants and a descent to its ends, 10 runs (121 atoms): 2,116 to 9,445 s each on 32 vCPUs (AMD EPYC, Intel Xeon).", "a r²SCAN search for a saddle in VASP, from an elastic band, with the guest's force constants and a descent to its ends, 3 runs (121 atoms): 5,674 to 19,836 s each on 32 vCPUs (AMD EPYC, Intel Xeon).", "PBEsol single points in VASP, with and without spin, 2 runs (121 atoms): 1,750 to 1,873 s each on 16 vCPUs (AMD EPYC, Intel Xeon)."]}